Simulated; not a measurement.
{"formula": "Mg2Ir3PtGe4", "space_group": "P-4m2", "property": "Bader charges", "method": {"name": "r²SCAN, with Bader's analysis of the density", "program": "our DFT code", "known_error": "In our tests on over 100 crystals, our DFT code's and VASP's mean charges of an element differed by 0.01 e in the median, and by about 0.3 e at most, in perchlorates, where our DFT code's match a calculation with all the electrons."}, "notes": ["Sites are numbered by element in the order of the structure's list, and are given only where an element's atoms differ by 0.05 e or more.", "A Bader charge is not an oxidation state: in a salt it's usually smaller, and in an alloy it also counts how the atoms share the space.", "Our own script averages the atoms' charges, and gives any maximum of the density on a bond between two like atoms of a non-metal or metalloid to those atoms.", "Electrons between the atoms, as in an electride, count as an atom's unless the density has a maximum there.", "The values leave out spin–orbit coupling."], "structure": {"cell": {"a": 3.977, "c": 10.776}, "sites": [["Mg", "2g", 0, 0.5, 0.2524], ["Pt", "1a", 0, 0, 0], ["Ir", "1b", 0.5, 0.5, 0], ["Ir", "2g", 0, 0.5, 0.6381], ["Ge", "1c", 0.5, 0.5, 0.5], ["Ge", "1d", 0, 0, 0.5], ["Ge", "2g", 0, 0.5, 0.8621]], "relaxed_in": "r²SCAN", "starting_structure": "a guess, made by putting other elements into a known structure and scaling its cell"}, "values": {"mean_charges_e": {"Mg": 1.64, "Ir": -1.33, "Pt": -0.83, "Ge": 0.39}, "charges_of_unlike_sites_e": {"Ir1": -0.76, "Ir2": -1.62, "Ge1": 0.53, "Ge2": 0.52, "Ge3": 0.25}, "mean_basin_volumes_Å3": {"Mg": 6.7, "Pt": 21.0, "Ir": 25.0, "Ge": 15.2}}, "ground_state": {"method": "r²SCAN", "program": "our DFT code", "energy_above_hull_meV_per_atom": 121, "magnetic_order": "none"}, "run_times": {"this_property": ["Our DFT code, r²SCAN single point with Bader charges (10 atoms, 486 k-points): 40 s on 4 vCPUs (AMD EPYC)."]}}